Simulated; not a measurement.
{"material": "amorphous Sb₂₂Ge₁₉Se₅₉", "family": "chalcogenide glasses", "design": {"Ge": 19, "As": 0, "Sb": 22, "Si": 0, "Ga": 0, "chalcogens": {"Se": 100}}, "nominal_atomic_percent": {"Sb": 22, "Ge": 19, "Se": 59.0}, "method": "One small cell of this glass, which a learned potential quenched from the melt. r²SCAN-D3 in the DFT code relaxed the atoms without spin, in a cell whose volume the potential had set, and HSE06 was run on the result. A gap lies between a cell's highest filled and lowest empty levels at Γ. The gap without tail states leaves about four orbitals per hundred atoms out of each band. The formation energy is from the elements' crystals, with no correction. The quench is many orders of magnitude faster than any real melt's, and the glass has no hydrogen or pores, so a deposited film may be denser or lighter. This composition may crystallise or unmix when it is really melted. In tests r²SCAN-D3 lowered the potential's resting cells by 20 to 75 meV/atom, so the potential's structures are approximate.", "check_against_measurements": "None of these values has been checked against measurements.", "atoms_in_the_cell": {"Ge": 16, "Sb": 18, "Se": 49}, "shows_crystalline_order": false, "formation_energy_ev_per_atom": -0.182, "r2scan_gap_ev": 0.664, "r2scan_gap_without_tail_states_ev": 1.608, "hse06_gap_ev": 0.896, "hse06_gap_without_tail_states_ev": 2.014, "relaxation": {"converged": true, "steps": 19, "energy_change_ev": -2.367, "largest_force_left_ev_per_angstrom": 0.042}, "structure_from_the_learned_potential": {"cubic_cell_side_angstrom": 13.634, "positions_angstrom": {"Ge": [[1.933, 10.063, 1.131], [12.2, 8.029, 10.407], [10.047, 4.673, 2.397], [12.883, 10.967, 3.431], [3.041, 0.144, 10.2], [1.484, 6.323, 7.723], [6.247, 5.995, 8.849], [7.601, 0.495, 12.314], [4.651, 0.9, 0.389], [5.569, 6.685, 13.258], [2.331, 0.038, 12.576], [1.866, 3.428, 5.425], [8.978, 3.556, 5.663], [4.465, 7.99, 6.919], [0.318, 11.172, 11.851], [13.509, 5.105, 11.536]], "Sb": [[11.714, 2.612, 13.333], [1.812, 11.617, 7.815], [11.736, 4.807, 8.194], [8.594, 11.037, 13.074], [0.109, 8.136, 0.66], [3.702, 6.932, 2.326], [3.436, 3.768, 10.959], [11.309, 10.49, 7.204], [11.42, 7.195, 4.595], [9.087, 11.706, 4.12], [4.184, 11.648, 4.93], [6.14, 12.146, 8.075], [5.886, 12.231, 2.571], [8.295, 7.405, 11.508], [5.41, 4.003, 5.396], [12.068, 3.358, 3.596], [1.774, 1.616, 2.598], [10.197, 13.021, 9.973]], "Se": [[3.465, 3.777, 7.144], [0.815, 7.273, 11.28], [1.205, 1.175, 5.141], [3.224, 6.518, 13.412], [7.144, 2.754, 6.92], [6.264, 8.788, 12.41], [13.445, 8.631, 3.395], [12.673, 7.298, 7.987], [5.773, 10.033, 6.355], [2.766, 2.495, 13.222], [10.769, 2.04, 5.447], [6.162, 6.472, 6.079], [6.574, 2.262, 13.478], [6.192, 6.353, 1.877], [7.738, 0.215, 3.387], [9.66, 5.576, 6.771], [11.199, 5.462, 10.816], [13.439, 4.525, 0.215], [9.741, 12.568, 7.428], [0.931, 3.492, 10.116], [9.591, 4.025, 0.18], [10.102, 7.03, 2.364], [0.126, 4.93, 6.025], [11.909, 1.353, 1.969], [10.886, 11.415, 2.268], [3.958, 11.549, 9.527], [4.272, 7.506, 9.21], [2.311, 4.122, 3.203], [6.756, 5.258, 11.749], [4.014, 9.541, 2.14], [7.909, 7.82, 9.031], [7.499, 10.163, 2.745], [12.928, 11.878, 5.625], [2.358, 7.867, 5.926], [8.098, 0.955, 10.031], [9.83, 9.089, 5.531], [1.093, 11.989, 2.3], [12.312, 10.018, 13.162], [4.366, 1.278, 2.815], [13.576, 13.485, 12.233], [4.761, 1.734, 9.942], [4.903, 0.018, 6.39], [1.39, 0.433, 8.521], [9.627, 13.468, 13.361], [8.065, 3.972, 3.508], [0.072, 10.548, 9.559], [2.585, 10.717, 12.536], [9.163, 10.716, 10.554], [6.268, 12.169, 12.474]]}}, "structure_relaxed_by_dft": {"cubic_cell_side_angstrom": 13.634, "positions_angstrom": {"Ge": [[1.948, 9.797, 1.146], [12.055, 8.224, 10.537], [10.055, 4.841, 2.596], [12.963, 11.039, 3.516], [2.896, 13.442, 10.112], [1.632, 6.347, 7.648], [6.541, 5.905, 8.741], [7.724, 0.489, 12.548], [4.728, 1.13, 13.537], [5.785, 6.739, 13.082], [2.272, 13.511, 12.61], [1.865, 3.644, 5.169], [8.988, 3.499, 5.687], [4.61, 7.904, 6.929], [13.611, 11.062, 12.182], [13.176, 5.063, 11.455]], "Sb": [[11.256, 2.709, 13.33], [1.888, 11.275, 7.466], [11.82, 4.824, 8.14], [8.345, 10.758, 13.302], [0.053, 7.857, 0.786], [4.244, 6.856, 2.375], [3.189, 4.142, 10.769], [11.525, 10.62, 7.203], [11.453, 7.424, 4.858], [9.079, 12.074, 4.141], [4.029, 11.412, 5.346], [5.929, 12.616, 8.598], [5.819, 12.269, 2.531], [8.437, 7.679, 11.195], [5.473, 4.0, 5.342], [12.087, 3.33, 3.611], [1.843, 1.757, 2.236], [10.277, 12.707, 10.363]], "Se": [[3.432, 3.922, 6.977], [0.558, 7.256, 11.609], [1.296, 1.371, 4.819], [3.534, 6.123, 13.558], [7.13, 2.752, 6.954], [6.187, 8.886, 12.12], [13.53, 8.734, 3.706], [12.679, 7.325, 8.149], [5.81, 9.948, 6.591], [2.747, 2.529, 12.795], [10.822, 2.021, 5.513], [6.258, 6.498, 5.807], [6.794, 2.424, 13.465], [6.707, 6.627, 1.65], [7.664, 0.343, 3.011], [9.676, 5.535, 6.729], [10.884, 5.079, 10.69], [13.348, 4.227, 0.039], [9.827, 12.459, 7.74], [0.807, 3.743, 9.895], [9.57, 4.576, 0.31], [10.172, 7.217, 2.633], [0.185, 5.154, 5.859], [11.503, 1.471, 1.934], [10.976, 11.556, 2.376], [3.774, 11.205, 9.421], [4.431, 7.232, 9.168], [2.167, 4.298, 2.879], [6.959, 5.392, 11.477], [4.176, 9.446, 1.861], [8.12, 7.858, 8.715], [7.51, 10.327, 3.044], [13.034, 12.155, 5.606], [2.517, 8.01, 5.921], [8.388, 0.9, 10.28], [9.925, 9.402, 5.568], [1.231, 11.82, 2.303], [12.131, 9.715, 13.562], [4.391, 1.402, 2.375], [13.399, 13.366, 12.483], [4.956, 1.019, 9.926], [5.08, 13.535, 6.314], [1.52, 0.116, 8.151], [9.655, 13.113, 13.479], [8.044, 3.989, 3.589], [13.089, 10.479, 9.963], [2.254, 10.422, 12.487], [8.613, 10.722, 10.683], [6.123, 12.3, 13.122]]}}, "run_times": ["a learned potential's quench at 0.5 K/ps in LAMMPS, 4 melts to a run, 4 runs (400 atoms): 4,981 to 7,204 s each on 4 vCPUs (AMD EPYC).", "a learned potential's quench of 6 small cells in LAMMPS (80 atoms): 250 s on 4 vCPUs (AMD EPYC).", "r²SCAN-D3 relaxation, 6 runs (80 to 83 atoms): 109 to 357 s each on 16 vCPUs (AMD EPYC).", "r²SCAN-D3 single point, 6 runs (80 to 83 atoms): 10 to 28 s each on 16 vCPUs (AMD EPYC, Intel Xeon).", "HSE06 single point, 6 runs (80 to 83 atoms): 29 to 88 s each on 16 vCPUs (AMD EPYC, Intel Xeon)."]}